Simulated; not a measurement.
{"series": "Paramagnetic pairs with Ca on a site of Ga in wurtzite GaN, at the charge 0", "what_changes": "its partner (a small v is a vacancy)", "about": "These values are gathered from the members' own records, and the series may have further members that aren't given here. A pair of members is compared in the methods that have both. The methods disagree on it if two put it in opposite orders, each by more than any stated margin, and it's otherwise too close to tell if one is within that margin. Signs are counted likewise. A percentage is null where the mean size is within the margin. Agreement between methods doesn't show that they're right.", "quantities": [{"quantity": "the principal hyperfine coupling of ⁶⁹Ga, for the shell and along the axis where it's largest in HSE06, in MHz", "methods_and_checks": ["These are calculated by DFT in VASP, in HSE06, a dielectric-dependent PBE0, r²SCAN and PBEsol, all at HSE06's static structure, with no spin–orbit coupling. Even in the hybrids, a small isotropic part can be off by tens of per cent or more for that reason, as each record's tests on radicals show. Each cell has one k-point. For the same spin density a coupling goes as 1/S. Against measured couplings, HSE06's median error in size was 7% for nuclei other than transition-metal guests' own, which passed our check, and 39% for those, which missed it: d³ and d⁵ ions were too small, and the d⁷ and d⁸ ions of Co, Ni and Cu too large."], "members": [{"member": "Al_Ga, S = 1/2", "HSE06": -99.7, "DD-PBE0": -95.7, "r²SCAN": -95.3, "PBEsol": -59.8}, {"member": "As_N, S = 1/2", "HSE06": -54.5, "DD-PBE0": -52.3, "r²SCAN": -51.4, "PBEsol": -39.9}, {"member": "B_Ga, S = 1/2", "HSE06": -99.3, "DD-PBE0": -95.4, "r²SCAN": -104.0, "PBEsol": -82.6}, {"member": "F_N, S = 1/2", "note": "never the lowest charge", "HSE06": 2307.0, "DD-PBE0": 2253.0, "r²SCAN": 2349.0, "PBEsol": 2003.0}, {"member": "Fe_Ga, S = 2", "HSE06": 22.0, "DD-PBE0": 20.6, "r²SCAN": 22.2, "PBEsol": 22.3}, {"member": "In_Ga, S = 1/2", "HSE06": -99.0, "DD-PBE0": -94.5, "r²SCAN": -93.7, "PBEsol": -58.1}, {"member": "Mg_Ga, S = 1", "HSE06": -52.2, "DD-PBE0": -50.0, "r²SCAN": -51.9, "PBEsol": -39.4}, {"member": "Mn_Ga, S = 3/2", "HSE06": 33.1, "DD-PBE0": 33.6, "r²SCAN": 39.4, "PBEsol": 40.5}, {"member": "P_N, S = 1/2", "HSE06": -56.2, "DD-PBE0": -53.9, "r²SCAN": -54.0, "PBEsol": -41.6}, {"member": "Sc_Ga, S = 1/2", "HSE06": -98.3, "DD-PBE0": -94.2, "r²SCAN": -93.9, "PBEsol": -59.5}], "agreement": {"margin": 1.0, "all methods": {"on_each_member's_sign": {"agree": 10, "disagree": 0}, "on_each_pair's_order": {"agree": 38, "disagree": 0, "too_close_to_tell": 7}}, "DD-PBE0 against HSE06": {"on_each_member's_sign": {"agree": 10, "disagree": 0}, "on_each_pair's_order": {"agree": 40, "disagree": 0, "too_close_to_tell": 5}, "mean_difference": -3.17, "mean_absolute_difference_as_percent_of_the_mean_size": 2.7, "mean_absolute_difference_in_changes_between_members_as_percent_of_their_mean_size": 2.5}, "r²SCAN against HSE06": {"on_each_member's_sign": {"agree": 10, "disagree": 0}, "on_each_pair's_order": {"agree": 39, "disagree": 0, "too_close_to_tell": 6}, "mean_difference": 6.35, "mean_absolute_difference_as_percent_of_the_mean_size": 2.5, "mean_absolute_difference_in_changes_between_members_as_percent_of_their_mean_size": 2.1}, "PBEsol against HSE06": {"on_each_member's_sign": {"agree": 10, "disagree": 0}, "on_each_pair's_order": {"agree": 38, "disagree": 0, "too_close_to_tell": 7}, "mean_difference": -11.8, "mean_absolute_difference_as_percent_of_the_mean_size": 16.8, "mean_absolute_difference_in_changes_between_members_as_percent_of_their_mean_size": 15.2}}}, {"quantity": "the principal hyperfine coupling of ¹⁴N, for the shell and along the axis where it's largest in HSE06, in MHz", "methods_and_checks": ["These are calculated by DFT in VASP, in HSE06, a dielectric-dependent PBE0, r²SCAN and PBEsol, all at HSE06's static structure, with no spin–orbit coupling. Even in the hybrids, a small isotropic part can be off by tens of per cent or more for that reason, as each record's tests on radicals show. Each cell has one k-point. For the same spin density a coupling goes as 1/S. Against measured couplings, HSE06's median error in size was 7% for nuclei other than transition-metal guests' own, which passed our check, and 39% for those, which missed it: d³ and d⁵ ions were too small, and the d⁷ and d⁸ ions of Co, Ni and Cu too large."], "members": [{"member": "Al_Ga, S = 1/2", "HSE06": 100.0, "DD-PBE0": 92.9, "r²SCAN": 103.0}, {"member": "As_N, S = 1/2", "HSE06": 14.4, "DD-PBE0": 14.0, "r²SCAN": 16.0, "PBEsol": 12.6}, {"member": "B_Ga, S = 1/2", "HSE06": 108.0, "DD-PBE0": 103.0, "r²SCAN": 129.0, "PBEsol": 77.6}, {"member": "F_N, S = 1/2", "note": "never the lowest charge", "HSE06": 48.7, "DD-PBE0": 48.4, "r²SCAN": 51.6, "PBEsol": 45.6}, {"member": "Fe_Ga, S = 2", "HSE06": 8.46, "DD-PBE0": 8.14, "r²SCAN": 8.94, "PBEsol": 7.48}, {"member": "In_Ga, S = 1/2", "HSE06": 101.0, "DD-PBE0": 93.5, "r²SCAN": 103.0, "PBEsol": 49.7}, {"member": "Mg_Ga, S = 1", "HSE06": 49.0, "DD-PBE0": 46.4, "r²SCAN": 56.4, "PBEsol": 31.0}, {"member": "Mn_Ga, S = 3/2", "HSE06": -8.01, "DD-PBE0": -6.82, "r²SCAN": -5.49, "PBEsol": -4.68}, {"member": "P_N, S = 1/2", "HSE06": 14.1, "DD-PBE0": 13.7, "r²SCAN": 15.6, "PBEsol": 12.2}, {"member": "Sc_Ga, S = 1/2", "HSE06": 101.0, "DD-PBE0": 94.2, "r²SCAN": 106.0, "PBEsol": 51.4}]}]}